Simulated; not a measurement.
{"material": "P3₁21 Te(10-10) on Fm-3m HfO₂(110)", "family": "junctions of semiconductors and insulators", "design": {"substrate": "HfO2 Fm-3m", "film": "Te", "fit": 1}, "method": "One abrupt interface between two stoichiometric slabs in vacuum, at 0 K, with the film strained to the substrate. Indices are on the axes of each space group's standard setting. Each crystal was relaxed beforehand in r²SCAN+rVV10 in VASP. The learned potential PET-MAD ranked its faces and endings, and with D3 chose the arrangement, and but for magnetic metals and some other magnets set the film's thinning and inner displacements and each slab's far face, which DFT holds as they are. r²SCAN+rVV10 in our DFT code (PAW, 480 eV, dipole correction) relaxed up to 6 Å on each side of the interface, and the same atoms of each slab alone, for up to three pairs of endings. The values are those of the pair with the highest work of separation less the cost of its two cuts, which is the potential's less what the bare slabs gain in DFT. Band edges are those of the unstrained bulk crystals in HSE06, plus any spin–orbit shift from r²SCAN in VASP, lined up by the atoms' potentials in each slab's middle, and followed to the interface along any field there.", "check_against_measurements": {"summary": "The valence offsets were compared with published measurements on 103 pairs, whatever face was measured, and the conduction offsets on 40, many of them derived from measured gaps. They were 0.91 and 0.93 eV off (root mean square). Half of the valence offsets were within 0.38 eV, but 19 missed by over 1 eV, and the worst by 3.9 eV. Sorted afterwards, those with a face that is said to be made neutral by a partly filled plane, or with a warning of a field, did no better than predicting no change, and those with a gap of over 6 eV were about 1.2 eV off. The work and the dipole are unchecked. About a fifth of the library was added after this comparison: most of its magnets, ordered alloys and semimetals, every crystal of over 24 atoms, and those with Pr, Nd or a noble gas.", "properties": {"valence offset": {"bar": "missed, with a mean error in a change of 0.92 eV, against a bar of 0.35 and 1.76 for predicting no change", "least_change_taken_as_resolved": "0.95 eV"}, "conduction offset": {"bar": "missed, with a mean error in a change of 0.70 eV, against a bar of 0.35 and 1.42 for predicting no change", "least_change_taken_as_resolved": "0.95 eV"}}}, "known_limit": "Our DFT code often warns that a k-mesh, which is shifted off Γ, lacks the crystal's symmetry. For 107 bulk crystals with that warning, the HSE06 gaps were within 0.1 eV of VASP's. Its effect on the slabs is untested.", "warnings": ["Nothing tests how far the two crystals would react in time, or whether this interface could be grown. Other faces, endings or oxygen contents can give very different values."], "substrate": {"formula": "HfO2", "space_group": "Fm-3m", "lattice_lengths_A": [5.038, 5.038, 5.038], "face": "(110)", "cells_in_the_ending": 1, "outer_planes_before_relaxing": "HfO₂, HfO₂ at 1.8 Å", "on_the_relaxed_bare_face": "each element's outermost atom lies at a depth of 0.0 Å for O and 0.3 Å for Hf", "hse06_gap_eV": 5.43, "r2scan_rvv10_gap_without_spin_orbit_coupling_eV": 4.29, "spin_orbit_coupling_included": true, "bare_ionisation_energy_eV": 6.61, "bare_electron_affinity_eV": 1.18}, "film": {"formula": "Te", "space_group": "P3_121", "lattice_lengths_A": [4.467, 4.467, 5.95], "face": "(10-10)", "cells_in_the_ending": 1, "outer_planes_before_relaxing": "Te, Te at 1.0 Å, Te at 2.1 Å", "note": "The lattice lengths are the unstrained crystal's, and the bare levels the strained film's.", "hse06_gap_eV": 0.41, "r2scan_rvv10_gap_without_spin_orbit_coupling_eV": 0.34, "spin_orbit_coupling_included": true, "bare_ionisation_energy_eV": 4.73, "bare_electron_affinity_eV": 4.32}, "fit": "2 cells of Te(10-10) on 3 of HfO₂(110), with [0001] along [1-1-2], in 53.8 Å² and 135 atoms; the film is strained by +3.7% and −2.3% in the plane and −1.8% along its normal", "values": {"valence_offset_eV": 1.92, "conduction_offset_eV": -3.1, "work_of_separation_J_per_m2": 0.5, "shortest_distance_across_A": 2.54, "interface_dipole_eV": 0.04, "alignment": "straddling (type I), with the lower conduction edge in Te and the higher valence edge in Te"}, "standard_errors": {}, "definitions": {"valence_offset_eV": "The film's valence edge less the substrate's.", "conduction_offset_eV": "The film's conduction edge less the substrate's.", "work_of_separation_J_per_m2": "The energy to part the interface into two relaxed slabs, with the film still strained.", "shortest_distance_across_A": "The shortest distance between an atom of the substrate and one of the film.", "interface_dipole_eV": "How far joining raises the film's levels against the substrate's, from where a common vacuum level puts them."}, "search": ["the learned potential PET-MAD, with D3's dispersion, relaxed 32 placings, and has a work of separation of 0.54 J/m² for this one", "HfO₂ ends, before relaxing and in one cell of its face, in HfO₂, HfO₂ at 1.8 Å", "Te ends, before relaxing and in one cell of its face, in Te, Te at 1.0 Å, Te at 2.1 Å", "Te is chiral, and the search may have laid it in either hand"], "other_endings": [], "bonding": "shortest distance across 2.54 Å (Te–O, the film's atom first); contacts within 1.17 times their covalent radii and 0.7 Å of both atoms' shortest: Te–Hf 3.7 per nm² at 3.10–3.22 Å", "structure": {"cell_A": [[3.562, 5.038, 0.0], [-7.125, 5.038, 0.0], [0.0, 0.0, 56.0]], "symbols": "Hf O O Hf O O Hf O O Hf O O Hf O O Hf O O Hf O O Hf O O Hf O O Hf O O Hf O O Hf O O Hf O O Hf O O Hf O O Hf O O Hf O O Hf O O Hf O O Hf O O Hf O O Hf O O Hf O O Hf O O Hf O O Hf O O Hf O O Hf O O Hf O O Hf O O Hf O O Hf O O Hf O O Te Te Te Te Te Te Te Te Te Te Te Te Te Te Te Te Te Te Te Te Te Te Te Te Te Te Te Te Te Te Te Te Te Te Te Te", "substrate_atoms": 99, "positions_from_the_learned_potential_A": [[0.0, 5.03, 7.53], [-1.78, 6.25, 7.28], [-5.34, 3.82, 7.27], [-1.78, 7.55, 8.93], [-3.56, 3.76, 9.1], [-3.56, 6.3, 9.1], [-3.56, 5.04, 10.95], [-1.78, 6.3, 10.88], [-5.34, 3.78, 10.88], [-1.78, 7.56, 12.67], [-3.56, 8.82, 12.67], [-0.0, 6.3, 12.67], [-3.56, 5.04, 14.45], [-1.78, 6.3, 14.45], [-1.78, 8.82, 14.45], [-1.78, 7.56, 16.23], [-3.56, 8.82, 16.23], [-3.56, 6.3, 16.23], [-3.56, 5.04, 18.01], [-1.78, 6.3, 18.01], [-1.78, 8.82, 18.01], [-1.78, 7.56, 19.79], [-3.56, 8.82, 19.79], [-3.56, 6.3, 19.79], [-3.56, 5.08, 21.5], [-1.8, 6.55, 21.62], [-5.34, 4.03, 21.57], [-1.78, 7.41, 23.57], [-3.58, 8.53, 23.41], [-3.56, 6.02, 23.41], [-3.57, 4.84, 25.02], [-1.79, 6.16, 25.22], [-1.78, 8.76, 25.21], [-3.56, 5.03, 7.53], [-5.34, 6.25, 7.28], [1.78, 3.82, 7.27], [-5.34, 7.55, 8.93], [-3.56, 8.8, 9.1], [0.0, 1.26, 9.1], [3.56, 5.04, 10.95], [-5.34, 6.3, 10.88], [1.78, 3.78, 10.88], [1.78, 2.52, 12.67], [0.0, 3.78, 12.67], [-3.56, 6.3, 12.67], [-0.0, 0.0, 14.45], [-5.34, 6.3, 14.45], [1.78, 3.78, 14.45], [1.78, 2.52, 16.23], [-0.0, 3.78, 16.23], [-0.0, 1.26, 16.23], [0.0, 0.0, 18.01], [-5.34, 6.3, 18.01], [1.78, 3.78, 18.01], [1.78, 2.52, 19.79], [0.0, 3.78, 19.79], [-0.0, 1.26, 19.79], [-0.0, 0.03, 21.51], [-5.33, 6.55, 21.62], [1.78, 4.05, 21.52], [-5.35, 7.36, 23.63], [-0.0, 3.49, 23.4], [0.02, 1.0, 23.39], [-3.57, 9.87, 25.0], [-5.34, 6.14, 25.25], [1.76, 3.7, 25.22], [-3.56, 10.07, 7.53], [1.78, 6.25, 7.28], [-1.78, 3.82, 7.27], [-1.78, 2.52, 8.93], [0.0, 3.76, 9.1], [0.0, 6.3, 9.1], [-0.0, 5.04, 10.95], [-1.78, 1.26, 10.88], [-1.78, 3.78, 10.88], [-1.78, 2.52, 12.67], [-3.56, 3.78, 12.67], [-0.0, 1.26, 12.67], [0.0, 5.04, 14.45], [-1.78, 1.26, 14.45], [-1.78, 3.78, 14.45], [-1.78, 2.52, 16.23], [-3.56, 3.78, 16.23], [0.0, 6.3, 16.23], [-0.0, 5.04, 18.01], [-1.78, 1.26, 18.01], [-1.78, 3.78, 18.01], [-1.78, 2.52, 19.79], [-3.56, 3.78, 19.79], [0.0, 6.3, 19.79], [0.01, 5.07, 21.5], [-1.78, 1.52, 21.63], [-1.78, 4.04, 21.53], [-1.78, 2.35, 23.61], [-3.54, 3.5, 23.43], [-0.02, 6.03, 23.39], [0.01, 4.82, 24.99], [1.79, 6.13, 25.19], [-1.78, 3.72, 25.27], [-0.97, 1.9, 48.73], [-1.13, 4.55, 47.84], [1.45, 5.25, 46.77], [-2.68, 3.21, 44.89], [0.69, 3.37, 43.9], [-0.28, 6.58, 42.9], [-0.89, 1.97, 41.11], [-1.09, 4.63, 40.1], [1.5, 5.32, 39.1], [-2.67, 3.23, 37.31], [0.69, 3.37, 36.3], [-0.28, 6.58, 35.3], [-0.89, 1.97, 33.51], [-1.09, 4.63, 32.5], [1.48, 5.31, 31.53], [-2.63, 3.1, 29.55], [0.62, 3.48, 28.61], [-0.51, 6.8, 27.51], [-4.53, 4.42, 48.73], [-4.7, 7.07, 47.84], [-2.12, 7.76, 46.77], [-6.24, 5.73, 44.89], [-2.87, 5.89, 43.9], [-3.85, 9.1, 42.9], [-4.45, 4.49, 41.11], [-4.65, 7.15, 40.1], [-2.07, 7.84, 39.1], [-6.23, 5.74, 37.31], [-2.87, 5.89, 36.3], [-3.85, 9.1, 35.3], [-4.45, 4.49, 33.51], [-4.65, 7.15, 32.5], [-2.07, 7.85, 31.52], [-6.22, 5.89, 29.74], [-2.97, 5.77, 28.52], [-3.8, 9.06, 27.97]], "relaxed_positions_A": [[0.0, 5.03, 7.53], [-1.78, 6.25, 7.28], [-5.34, 3.82, 7.27], [-1.78, 7.55, 8.93], [-3.56, 3.76, 9.1], [-3.56, 6.3, 9.1], [-3.56, 5.04, 10.95], [-1.78, 6.3, 10.88], [-5.34, 3.78, 10.88], [-1.78, 7.56, 12.67], [-3.56, 8.82, 12.67], [0.0, 6.3, 12.67], [-3.56, 5.04, 14.45], [-1.78, 6.3, 14.45], [-1.78, 8.82, 14.45], [-1.78, 7.56, 16.23], [-3.56, 8.82, 16.23], [-3.56, 6.3, 16.23], [-3.56, 5.04, 18.01], [-1.78, 6.3, 18.01], [-1.78, 8.82, 18.01], [-1.78, 7.56, 19.79], [-3.56, 8.82, 19.79], [-3.56, 6.3, 19.79], [-3.56, 5.08, 21.51], [-1.79, 6.55, 21.62], [-5.34, 4.03, 21.57], [-1.78, 7.41, 23.57], [-3.58, 8.54, 23.4], [-3.54, 6.03, 23.42], [-3.57, 4.83, 25.01], [-1.78, 6.17, 25.26], [-1.78, 8.75, 25.21], [-3.56, 5.03, 7.53], [-5.34, 6.25, 7.28], [1.78, 3.82, 7.27], [-5.34, 7.55, 8.93], [-3.56, 8.8, 9.1], [0.0, 1.26, 9.1], [3.56, 5.04, 10.95], [-5.34, 6.3, 10.88], [1.78, 3.78, 10.88], [1.78, 2.52, 12.67], [0.0, 3.78, 12.67], [-3.56, 6.3, 12.67], [0.0, 0.0, 14.45], [-5.34, 6.3, 14.45], [1.78, 3.78, 14.45], [1.78, 2.52, 16.23], [0.0, 3.78, 16.23], [0.0, 1.26, 16.23], [0.0, 0.0, 18.01], [-5.34, 6.3, 18.01], [1.78, 3.78, 18.01], [1.78, 2.52, 19.79], [0.0, 3.78, 19.79], [0.0, 1.26, 19.79], [-0.0, 0.03, 21.51], [-5.32, 6.55, 21.62], [1.78, 4.04, 21.52], [-5.34, 7.36, 23.62], [0.0, 3.5, 23.38], [0.02, 1.01, 23.39], [-3.57, 9.88, 24.98], [-5.34, 6.13, 25.24], [1.77, 3.69, 25.22], [-3.56, 10.07, 7.53], [1.78, 6.25, 7.28], [-1.78, 3.82, 7.27], [-1.78, 2.52, 8.93], [0.0, 3.76, 9.1], [0.0, 6.3, 9.1], [-0.0, 5.04, 10.95], [-1.78, 1.26, 10.88], [-1.78, 3.78, 10.88], [-1.78, 2.52, 12.67], [-3.56, 3.78, 12.67], [0.0, 1.26, 12.67], [0.0, 5.04, 14.45], [-1.78, 1.26, 14.45], [-1.78, 3.78, 14.45], [-1.78, 2.52, 16.23], [-3.56, 3.78, 16.23], [0.0, 6.3, 16.23], [0.0, 5.04, 18.01], [-1.78, 1.26, 18.01], [-1.78, 3.78, 18.01], [-1.78, 2.52, 19.79], [-3.56, 3.78, 19.79], [0.0, 6.3, 19.79], [0.0, 5.07, 21.5], [-1.79, 1.51, 21.63], [-1.78, 4.04, 21.54], [-1.78, 2.35, 23.6], [-3.55, 3.51, 23.42], [-0.03, 6.04, 23.39], [0.02, 4.8, 24.97], [1.78, 6.13, 25.19], [-1.77, 3.72, 25.25], [-1.0, 1.92, 48.69], [-1.16, 4.57, 47.8], [1.42, 5.27, 46.73], [-2.71, 3.23, 44.86], [0.66, 3.39, 43.87], [-0.31, 6.6, 42.87], [-0.92, 1.99, 41.07], [-1.12, 4.65, 40.07], [1.47, 5.34, 39.07], [-2.7, 3.25, 37.27], [0.66, 3.39, 36.27], [-0.31, 6.6, 35.27], [-0.92, 1.99, 33.47], [-1.12, 4.65, 32.47], [1.46, 5.33, 31.48], [-2.69, 3.05, 29.53], [0.55, 3.43, 28.62], [-0.61, 6.78, 27.43], [-4.56, 4.44, 48.69], [-4.72, 7.09, 47.8], [-2.14, 7.79, 46.73], [-6.27, 5.75, 44.86], [-2.9, 5.91, 43.87], [-3.87, 9.12, 42.87], [-4.48, 4.51, 41.07], [-4.68, 7.17, 40.07], [-2.09, 7.86, 39.07], [-6.26, 5.77, 37.27], [-2.9, 5.91, 36.27], [-3.87, 9.12, 35.27], [-4.48, 4.51, 33.47], [-4.68, 7.17, 32.47], [-2.08, 7.87, 31.48], [-6.27, 5.83, 29.73], [-3.01, 5.74, 28.54], [-3.86, 9.04, 27.95]], "largest_force_eV_per_A": 0.075}, "run_times": ["structure search with the learned potential PET-MAD and D3 (135 atoms): 473 s on 16 vCPUs (AMD EPYC).", "r²SCAN+rVV10 potentials and edges of a bulk crystal in our DFT code, 2 runs (3 atoms): 4 to 7 s each on 16 vCPUs (AMD EPYC, Intel Xeon).", "HSE06 band edges of a bulk crystal in our DFT code, 2 runs (3 atoms): 7 to 8 s each on 16 vCPUs (AMD EPYC, Intel Xeon).", "r²SCAN+rVV10 relaxation of a slab in our DFT code, 3 runs (36 to 135 atoms): 38 to 626 s each on 16 vCPUs (AMD EPYC, Intel Xeon).", "r²SCAN+rVV10 single point of a slab in our DFT code, 3 runs (36 to 135 atoms): 33 to 237 s each on 16 vCPUs (AMD EPYC)."]}